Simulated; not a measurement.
{"formula": "SrCu2F8", "space_group": "I-4", "property": "Bader charges", "method": {"name": "r²SCAN, with Bader's analysis of the density", "program": "our DFT code", "known_error": "In our tests on over 100 crystals, our DFT code's and VASP's mean charges of an element differed by 0.01 e in the median, and by about 0.3 e at most, in perchlorates, where our DFT code's match a calculation with all the electrons."}, "notes": ["A Bader charge is not an oxidation state: in a salt it's usually smaller, and in an alloy it also counts how the atoms share the space.", "Our own script averages the atoms' charges, and gives any maximum of the density on a bond between two like atoms of a non-metal or metalloid to those atoms.", "The remaining notes are on the crystal's structure and ground state.", "In our tests on oxides and fluorides of Cu or Ag that is beyond divalent, the gap in r²SCAN was typically 45 to 65% narrower than HSE06's, which may itself be too wide."], "structure": {"cell": {"a": 9.149, "c": 6.821}, "sites": [["Sr", "2a", 0, 0, 0], ["Sr", "2c", 0, 0.5, 0.25], ["Cu", "8g", 0.1591, 0.2168, 0.622], ["F", "8g", 0.0174, 0.8296, 0.7004], ["F", "8g", 0.0506, 0.7799, 0.2781], ["F", "8g", 0.1, 0.3878, 0.5458], ["F", "8g", 0.1647, 0.2489, 0.0295]], "relaxed_in": "r²SCAN", "starting_structure": "a guess, made by putting other elements into a known structure and scaling its cell"}, "values": {"mean_charges_e": {"Sr": 1.78, "Cu": 1.59, "F": -0.62}, "mean_basin_volumes_Å3": {"Sr": 16.3, "Cu": 9.4, "F": 13.5}}, "ground_state": {"method": "r²SCAN", "program": "our DFT code", "energy_above_hull_meV_per_atom": 50, "magnetic_order": "none"}, "run_times": {"this_property": ["Our DFT code, r²SCAN single point with Bader charges (22 atoms, 160 k-points): 21 s on 16 vCPUs (Intel Xeon)."]}}